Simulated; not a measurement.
{"formula": "Sr2Pd8P", "space_group": "Amm2", "property": "orbital make-up of the electronic states", "method": {"name": "r²SCAN, with Löwdin's projections of the states", "program": "our DFT code", "known_error": "In our tests on 61 crystals, our DFT code and VASP agreed within 0.05 eV on a centre and 1 point on a share nine times in ten, but another choice of orbitals often changes a share by 10 to 60% of itself, and typically moves a centre by 0.1 eV, or by 0.3 for an early metal's d and 0.7 for a metal's p."}, "notes": ["Our DFT code projects the states on free atoms' orbitals, made orthogonal by Löwdin's method, and our own script averages over energy, so counts and shares are approximate.", "A shell's centre is the mean energy of the middle 80% of its filled states, over all its element's atoms, and its marks are the means around their 10% and 90% points. Its count includes its share of the bonds, so a formally empty shell has one too.", "Energies are from the Fermi level, and states are counted down to −12 eV, or −17 for P 3p. A shell may have gaps between its marks, so its centre is a mean and needn't be a level. Weight in a distant band can pull a mark far out, and the centre too.", "Densities of states are of both spins, and are converged to about 5%, except beside narrow peaks and in dips. Those at the Fermi level are averaged over about 0.1 eV, so beside a steep edge they take in its tail.", "The rest of the states lies in shells that aren't named, such as most elements' outer s, or in no orbital, as between the atoms. Most metals' empty p shells aren't projected on, so their neighbours' counts and shares take in part of that weight.", "The empty d shell of Sr is projected on for the shares, and not for the counts.", "The d shell of Sr is wide enough to take in part of the neighbours' states, so its weight at the Fermi level can be too high."], "values": {"filled_shells": {"Pd 4d": {"electrons_per_atom": 9.4, "centre_eV": -2.67, "lower_mark_eV": -4.4, "upper_mark_eV": -1.0}, "P 3p": {"electrons_per_atom": 3.6, "centre_eV": -4.61, "lower_mark_eV": -6.2, "upper_mark_eV": -0.8}}, "states_at_the_fermi_level_per_eV_per_atom": 0.43, "mean_states_per_eV_per_atom_in_ranges_from_the_fermi_level": {"−1.5 to 0 eV": 1.1, "−0.3 to 0 eV": 0.56, "0 to 0.3 eV": 0.36, "0 to 1.5 eV": 0.35}, "shares_at_the_fermi_level_percent": {"Pd 4d": 70, "P 3p": 7, "Sr 4d": 6, "the rest": 16}, "states_at_the_fermi_level_per_eV_per_atom_of_its_element": {"Sr 4d": 0.15, "Pd 4d": 0.41, "P 3p": 0.35}}, "structure": {"cell": {"a": 4.335, "b": 17.748, "c": 5.322}, "sites": [["Sr", "4d", 0, 0.1207, 0], ["Pd", "2a", 0, 0, 0.4881], ["Pd", "2b", 0.5, 0, 0.8652], ["Pd", "4d", 0, 0.2051, 0.4985], ["Pd", "4e", 0.5, 0.1115, 0.4988], ["Pd", "4e", 0.5, 0.2505, 0.2499], ["P", "2b", 0.5, 0, 0.2939]], "relaxed_in": "r²SCAN", "starting_structure": "a guess, made by putting other elements into another crystal's structure, and relaxing or resizing it with learned potentials"}, "ground_state": {"method": "r²SCAN", "program": "our DFT code", "energy_above_hull_meV_per_atom": 0, "magnetic_order": "none"}, "notes_on_the_results": {"notes": ["Within 1.5 eV of the Fermi level the density of states, per eV and atom and averaged over about 0.1 eV, is highest (1.74) at −1.20 eV. Within 1.5 eV of the Fermi level it is lowest (0.27) at +1.25 eV."]}, "run_times": {"this_property": ["Our DFT code, r²SCAN single point with density of states, 2 runs (11 atoms, 392 k-points, 2,535-point k-mesh for the density of states): 96 s to 2.7 min each on 16 vCPUs.", "Of these, the runs added for the analysis of the shells (methods run: r²SCAN) used 26 vCPU-minutes.", "Of these, the runs added for the analysis of the Fermi level (methods run: r²SCAN) used 43 vCPU-minutes.", "A calculation may also rest on runs that weren't added for it."]}}